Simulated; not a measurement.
{"formula": "Fr2SeI4", "space_group": "I4/mmm", "property": "orbital make-up of the electronic states", "method": {"name": "r²SCAN+rVV10, with Löwdin's projections of the states", "program": "our DFT code", "known_error": "In our tests on 61 crystals, our DFT code and VASP agreed within 0.05 eV on a centre and 1 point on a share nine times in ten, but another choice of orbitals often changes a share by 10 to 60% of itself, and typically moves a centre by 0.1 eV, or by 0.3 for an early metal's d and 0.7 for a metal's p."}, "notes": ["Our DFT code projects the states on free atoms' orbitals, made orthogonal by Löwdin's method, and our own script averages over energy, so counts and shares are approximate.", "A shell's centre is the mean energy of the middle 80% of its filled states, over all its element's atoms, and its marks are the means around their 10% and 90% points. Its count includes its share of the bonds, so a formally empty shell has one too.", "Energies are from the valence-band top, and states are counted down to −17 eV. A shell may have gaps between its marks, so its centre is a mean and needn't be a level. Weight in a distant band can pull a mark far out, and the centre too.", "The shares of the highest filled and the lowest empty state are means over any states that are degenerate with them. Those within 0.3 eV can differ, since a flatter band nearby can outweigh that state.", "The rest of the states lies in shells that aren't named, such as most elements' outer s, or in no orbital, as between the atoms. Most metals' empty p shells aren't projected on, so their neighbours' counts and shares take in part of that weight.", "These states are calculated without spin–orbit coupling, which would split I 5p and Se 4p.", "The remaining notes are on the crystal's structure and ground state.", "Nearly all the compounds of Fr from which the hull is built are copies of like elements' compounds, so a missing competing phase is likelier than usual.", "The gap of a halide in r²SCAN+rVV10 is typically 25 to 35% too narrow, by our tests."], "values": {"filled_shells": {"Se 4p": {"electrons_per_atom": 4.0, "centre_eV": -2.55, "lower_mark_eV": null, "upper_mark_eV": -0.1}, "I 5p": {"electrons_per_atom": 5.4, "centre_eV": -1.44, "lower_mark_eV": -3.4, "upper_mark_eV": -0.6}}, "shares_within_0.3_eV_of_the_valence_band_top_percent": {"Se 4p": 56, "I 5p": 42, "the rest": 2}, "shares_within_0.3_eV_of_the_conduction_band_bottom_percent": {"Se 4p": 46, "I 5p": 44, "the rest": 9}, "shares_of_the_highest_filled_state_percent": {"Se 4p": 53, "I 5p": 45, "the rest": 1}, "shares_of_the_lowest_empty_state_percent": {"Se 4p": 47, "I 5p": 42, "the rest": 11}}, "structure": {"cell": {"a": 8.334, "c": 10.472}, "sites": [["Fr", "4d", 0, 0.5, 0.25], ["Se", "2a", 0, 0, 0], ["I", "8h", 0.2403, 0.2403, 0]], "relaxed_in": "r²SCAN+rVV10", "starting_structure": "a guess, made by putting other elements into another crystal's structure, with its cell estimated from like compounds, by learned potentials and a fit to DFT's volumes"}, "ground_state": {"method": "r²SCAN+rVV10", "program": "our DFT code", "energy_above_hull_meV_per_atom": 64, "magnetic_order": "none"}, "notes_on_the_results": {"notes": ["Part of Se 4p lies far down, among the s bands, which pull its lower mark down to −5.6 eV, so that isn't given as a value."]}, "run_times": {"this_property": ["Our DFT code, r²SCAN+rVV10 single point with density of states (7 atoms, 5×5×5 k-mesh, 10×10×10 k-mesh for the density of states): 44 s on 16 vCPUs (Intel Xeon)."]}}